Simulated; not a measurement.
{"material": "amorphous Al₆₅Si₃₀Ta₅ oxide", "family": "silicate, aluminate and oxynitride glasses", "design": {"Al": 65, "Mg": 0, "Sr": 0, "La": 0, "Y": 0, "Sc": 0, "Ta": 5, "Ti": 0, "nitrogen": 0}, "nominal_atomic_percent": {"Al": 24.07, "Si": 11.11, "Ta": 1.85, "O": 62.96}, "method": "One small cell of this glass, which a learned potential quenched from the melt. r²SCAN in the DFT code relaxed the atoms without spin, in a cell whose volume the potential had set, and HSE06 was run on the result. A gap lies between a cell's highest filled and lowest empty levels at Γ, so tail and defect states count. The formation energy is from the elements' crystals and O₂ and N₂ molecules, with no correction. The quench is many orders of magnitude faster than any real melt's, and the glass has no hydrogen or pores, so a deposited film may be denser or lighter. This composition may crystallise or unmix when it is really melted.", "check_against_measurements": "None of these values has been checked against measurements.", "atoms_in_the_cell": {"Al": 19, "O": 49, "Si": 9, "Ta": 1}, "shows_crystalline_order": false, "formation_energy_ev_per_atom": -3.02, "r2scan_gap_ev": 4.368, "hse06_gap_ev": 5.463, "relaxation": {"converged": true, "steps": 7, "energy_change_ev": -0.124, "largest_force_left_ev_per_angstrom": 0.031}, "structure_from_the_learned_potential": {"cubic_cell_side_angstrom": 9.98, "positions_angstrom": {"Al": [[7.935, 5.087, 6.52], [0.584, 7.938, 9.215], [5.575, 4.79, 8.468], [9.936, 5.947, 4.05], [6.07, 9.977, 1.698], [1.815, 1.047, 9.149], [6.76, 3.919, 3.681], [2.636, 8.834, 7.136], [2.227, 1.286, 5.814], [0.798, 8.832, 4.466], [5.423, 7.225, 7.283], [8.218, 9.98, 4.128], [0.673, 5.9, 7.445], [4.453, 1.956, 3.501], [4.483, 0.547, 8.246], [2.587, 5.674, 0.255], [2.053, 3.808, 5.064], [9.502, 2.98, 4.752], [8.638, 7.659, 6.392]], "O": [[6.999, 0.213, 5.486], [9.891, 8.535, 0.706], [5.533, 8.917, 0.37], [1.28, 7.192, 3.963], [4.267, 5.587, 7.575], [8.275, 3.122, 9.598], [8.498, 2.19, 7.065], [8.539, 1.702, 4.176], [3.732, 1.5, 9.632], [0.912, 2.416, 5.671], [9.44, 6.14, 5.777], [9.576, 7.506, 7.841], [2.19, 7.133, 6.752], [4.427, 8.777, 7.665], [9.317, 4.567, 7.706], [7.538, 9.174, 2.599], [1.903, 5.882, 1.854], [6.036, 6.557, 8.944], [2.927, 0.916, 7.388], [5.694, 1.495, 7.469], [7.282, 3.622, 2.057], [3.227, 5.107, 4.852], [1.974, 9.534, 5.537], [4.015, 6.666, 0.439], [5.834, 2.619, 4.502], [2.183, 8.6, 1.996], [3.898, 7.173, 3.227], [1.335, 6.295, 9.145], [0.566, 4.288, 4.058], [5.626, 3.559, 9.858], [3.102, 4.055, 9.857], [4.537, 6.982, 5.713], [4.182, 2.87, 2.03], [6.681, 1.345, 0.787], [1.884, 4.736, 6.735], [9.161, 8.81, 5.188], [0.668, 2.256, 8.586], [3.14, 2.275, 4.673], [5.694, 5.216, 3.853], [6.6, 4.146, 7.217], [1.666, 9.22, 8.605], [4.998, 0.426, 2.966], [8.013, 4.032, 5.019], [8.654, 6.624, 3.102], [7.114, 6.814, 6.64], [1.3, 0.833, 0.84], [6.356, 7.602, 4.045], [6.596, 6.876, 1.48], [0.208, 9.772, 3.117]], "Si": [[2.401, 7.142, 2.685], [5.476, 7.297, 0.363], [5.056, 6.625, 4.185], [3.18, 5.835, 6.326], [9.266, 2.994, 8.298], [7.355, 7.494, 2.771], [4.073, 2.936, 0.449], [0.846, 9.502, 1.62], [7.068, 2.878, 0.664]], "Ta": [[6.851, 1.941, 6.091]]}}, "structure_relaxed_by_dft": {"cubic_cell_side_angstrom": 9.98, "positions_angstrom": {"Al": [[7.917, 5.101, 6.525], [0.582, 7.924, 9.226], [5.576, 4.83, 8.496], [9.918, 5.95, 4.048], [6.041, 9.978, 1.704], [1.802, 1.043, 9.149], [6.76, 3.906, 3.689], [2.634, 8.845, 7.136], [2.241, 1.304, 5.81], [0.84, 8.835, 4.439], [5.423, 7.232, 7.281], [8.322, 9.956, 4.046], [0.668, 5.88, 7.455], [4.458, 1.934, 3.488], [4.501, 0.56, 8.233], [2.573, 5.662, 0.262], [2.063, 3.84, 5.067], [9.505, 2.995, 4.753], [8.658, 7.668, 6.387]], "O": [[7.035, 0.102, 5.421], [9.935, 8.54, 0.723], [5.507, 8.93, 0.37], [1.274, 7.179, 3.972], [4.257, 5.615, 7.595], [8.263, 3.103, 9.593], [8.48, 2.146, 7.062], [8.516, 1.699, 4.224], [3.769, 1.509, 9.625], [0.922, 2.43, 5.657], [9.435, 6.137, 5.785], [9.575, 7.499, 7.849], [2.18, 7.148, 6.75], [4.428, 8.789, 7.662], [9.323, 4.535, 7.682], [7.529, 9.152, 2.579], [1.87, 5.915, 1.844], [6.039, 6.597, 8.95], [2.92, 0.915, 7.396], [5.712, 1.44, 7.377], [7.293, 3.636, 2.062], [3.254, 5.131, 4.855], [2.004, 9.554, 5.517], [3.982, 6.691, 0.427], [5.871, 2.557, 4.477], [2.179, 8.651, 2.114], [3.906, 7.14, 3.192], [1.331, 6.285, 9.143], [0.571, 4.299, 4.065], [5.621, 3.577, 9.869], [3.081, 4.039, 9.866], [4.516, 6.995, 5.722], [4.2, 2.874, 2.033], [6.672, 1.359, 0.825], [1.897, 4.751, 6.726], [9.218, 8.813, 5.192], [0.638, 2.237, 8.589], [3.155, 2.293, 4.673], [5.693, 5.193, 3.887], [6.609, 4.22, 7.272], [1.665, 9.214, 8.615], [4.956, 0.395, 2.96], [8.022, 4.041, 5.018], [8.634, 6.639, 3.115], [7.119, 6.861, 6.633], [1.337, 0.848, 0.859], [6.314, 7.594, 4.037], [6.538, 6.863, 1.501], [0.158, 9.799, 3.116]], "Si": [[2.397, 7.149, 2.69], [5.45, 7.313, 0.365], [5.032, 6.595, 4.202], [3.18, 5.858, 6.329], [9.233, 2.969, 8.284], [7.317, 7.486, 2.775], [4.084, 2.942, 0.457], [0.863, 9.521, 1.628], [7.066, 2.885, 0.67]], "Ta": [[6.9, 1.818, 6.006]]}}, "run_times": ["a learned potential's quench at 7 K/ps in LAMMPS, 4 melts to a run, 4 runs (400 to 402 atoms): 3,079 to 4,834 s each on 4 vCPUs (AMD EPYC).", "a learned potential's quench of 6 small cells in LAMMPS (78 atoms): 288 s on 4 vCPUs (AMD EPYC).", "r²SCAN relaxation, 6 runs (78 to 84 atoms): 19 to 53 s each on 16 vCPUs (AMD EPYC, Intel Xeon).", "r²SCAN single point, 6 runs (78 to 84 atoms): 7 to 9 s each on 16 vCPUs (AMD EPYC).", "HSE06 single point, 6 runs (78 to 84 atoms): 14 to 40 s each on 16 vCPUs (AMD EPYC, Intel Xeon)."]}